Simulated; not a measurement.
{"material": "F-43m TiPtGe(110) on Pmc2₁ ScAlN₂(010) [wurtzite (10-10)]", "family": "junctions of semiconductors and insulators", "design": {"substrate": "ScAlN2", "film": "TiPtGe", "fit": 1}, "method": "One abrupt interface between two stoichiometric slabs in vacuum, at 0 K, with the film strained to the substrate. Indices are on the axes of each space group's standard setting. Each crystal was relaxed beforehand in r²SCAN+rVV10 in VASP. The learned potential PET-MAD ranked its faces and endings, and with D3 chose the arrangement, and but for magnetic metals and some other magnets set the film's thinning and inner displacements and each slab's far face, which DFT holds as they are. r²SCAN+rVV10 in our DFT code (PAW, 480 eV, dipole correction) relaxed up to 6 Å on each side of the interface, and the same atoms of each slab alone, for up to three pairs of endings. The values are those of the pair with the highest work of separation less the cost of its two cuts, which is the potential's less what the bare slabs gain in DFT. Band edges are those of the unstrained bulk crystals in HSE06, plus any spin–orbit shift from r²SCAN in VASP, lined up by the atoms' potentials in each slab's middle, and followed to the interface along any field there.", "check_against_measurements": {"summary": "The valence offsets were compared with published measurements on 103 pairs, whatever face was measured, and the conduction offsets on 40, many of them derived from measured gaps. They were 0.91 and 0.93 eV off (root mean square). Half of the valence offsets were within 0.38 eV, but 19 missed by over 1 eV, and the worst by 3.9 eV. Sorted afterwards, those with a face that is said to be made neutral by a partly filled plane, or with a warning of a field, did no better than predicting no change, and those with a gap of over 6 eV were about 1.2 eV off. The work and the dipole are unchecked. About a fifth of the library was added after this comparison: most of its magnets, ordered alloys and semimetals, every crystal of over 24 atoms, and those with Pr, Nd or a noble gas.", "properties": {"valence offset": {"bar": "missed, with a mean error in a change of 0.92 eV, against a bar of 0.35 and 1.76 for predicting no change", "least_change_taken_as_resolved": "0.95 eV"}, "conduction offset": {"bar": "missed, with a mean error in a change of 0.70 eV, against a bar of 0.35 and 1.42 for predicting no change", "least_change_taken_as_resolved": "0.95 eV"}}}, "known_limit": "Our DFT code often warns that a k-mesh, which is shifted off Γ, lacks the crystal's symmetry. For 107 bulk crystals with that warning, the HSE06 gaps were within 0.1 eV of VASP's. Its effect on the slabs is untested.", "warnings": ["Under this face, ScAlN₂'s ordered cell has planes with unlike shares of Sc and Al, where a random alloy's are alike. So its bare levels and the values belong to this ordering and ending, and needn't be the alloy's.", "ScAlN₂ is a small ordered cell, which stands for a crystal whose mixed atoms are usually disordered. Its gap and band edges may differ from a random one's by a few tenths of an eV.", "Nothing tests how far the two crystals would react in time, or whether this interface could be grown. Other faces, endings or oxygen contents can give very different values."], "caution": "Some of these results are doubtful; see the notes after them.", "substrate": {"formula": "ScAlN2", "space_group": "Pmc2_1", "lattice_lengths_A": [3.322, 5.916, 4.934], "face": "(010)", "cells_in_the_ending": 1, "outer_planes_before_relaxing": "ScN, AlN at 1.0 Å, AlN at 2.8 Å", "on_the_relaxed_bare_face": "each element's outermost atom lies at a depth of 0.0 Å for Sc, 0.0 Å for N and 0.9 Å for Al", "hse06_gap_eV": 4.21, "r2scan_rvv10_gap_without_spin_orbit_coupling_eV": 3.37, "spin_orbit_coupling_included": false, "bare_ionisation_energy_eV": 4.51, "bare_electron_affinity_eV": 0.3}, "film": {"formula": "TiPtGe", "space_group": "F-43m", "lattice_lengths_A": [5.937, 5.937, 5.937], "face": "(110)", "cells_in_the_ending": 1, "outer_planes_before_relaxing": "TiPtGe, TiPtGe at 2.1 Å", "on_the_relaxed_bare_face": "each element's outermost atom lies at a depth of 0.0 Å for Ge, 0.1 Å for Ti and 0.2 Å for Pt", "note": "The lattice lengths are the unstrained crystal's, and the bare levels the strained film's.", "hse06_gap_eV": 1.5, "r2scan_rvv10_gap_without_spin_orbit_coupling_eV": 1.1, "spin_orbit_coupling_included": true, "bare_ionisation_energy_eV": 4.74, "bare_electron_affinity_eV": 3.24}, "fit": "2 cells of TiPtGe(110) on 3 of ScAlN₂(010), with [001] along [10-1], in 49.2 Å² and 162 atoms; the film is strained by +1.8% and −3.1% in the plane and +0.6% along its normal", "values": {"valence_offset_eV": 1.9, "conduction_offset_eV": -0.81, "work_of_separation_J_per_m2": 2.66, "shortest_distance_across_A": 1.95, "interface_dipole_eV": 2.12, "alignment": "straddling (type I), with the lower conduction edge in TiPtGe and the higher valence edge in TiPtGe"}, "standard_errors": {}, "definitions": {"valence_offset_eV": "The film's valence edge less the substrate's.", "conduction_offset_eV": "The film's conduction edge less the substrate's.", "work_of_separation_J_per_m2": "The energy to part the interface into two relaxed slabs, with the film still strained.", "shortest_distance_across_A": "The shortest distance between an atom of the substrate and one of the film.", "interface_dipole_eV": "How far joining raises the film's levels against the substrate's, from where a common vacuum level puts them."}, "search": ["the learned potential PET-MAD, with D3's dispersion, relaxed 32 placings, and has a work of separation of 2.78 J/m² for this one", "ScAlN₂ ends, before relaxing and in one cell of its face, in ScN, AlN at 1.0 Å, AlN at 2.8 Å", "TiPtGe ends, before relaxing and in one cell of its face, in TiPtGe, TiPtGe at 2.1 Å", "ScAlN₂'s indices are on its ordered cell's axes, and its (010) is the (10-10) face of its parent wurtzite"], "other_endings": [], "bonding": "shortest distance across 1.95 Å (Ti–N, the film's atom first); contacts within 1.17 times their covalent radii and 0.7 Å of both atoms' shortest: Ti–N 4.1 per nm² at 1.95–1.96 Å, Pt–N 2.0 per nm² at 2.33 Å, Pt–Sc 4.1 per nm² at 2.67–3.11 Å, Ge–Sc 6.1 per nm² at 2.86–3.29 Å", "structure": {"cell_A": [[3.322, 4.934, 0.0], [-6.643, 4.934, 0.0], [0.0, 0.0, 60.48]], "symbols": "Sc N Al N N Al N Sc Sc N Al N N Al N Sc Sc N Al N N Al N Sc Sc N Al N N Al N Sc Sc N Al N N Al N Sc Sc N Al N N Al N Sc Sc N Al N N Al N Sc Sc N Al N N Al N Sc Sc N Al N N Al N Sc Sc N Al N N Al N Sc Sc N Al N N Al N Sc Sc N Al N N Al N Sc Ti Pt Ge Ti Pt Ge Ti Pt Ge Ti Pt Ge Ti Pt Ge Ti Pt Ge Ti Pt Ge Ti Pt Ge Ti Pt Ge Ti Pt Ge Ti Pt Ge Ti Pt Ge Ti Pt Ge Ti Pt Ge Ti Pt Ge Ti Pt Ge Ti Pt Ge Ti Pt Ge Ti Pt Ge Ti Pt Ge Ti Pt Ge Ti Pt Ge", "substrate_atoms": 96, "positions_from_the_learned_potential_A": [[-3.33, 4.9, 7.83], [-3.33, 7.8, 7.85], [-1.67, 7.37, 8.69], [-1.67, 5.45, 8.84], [-1.67, 7.9, 10.5], [-4.99, 4.84, 10.62], [-3.33, 5.24, 11.53], [-3.33, 7.41, 11.58], [-3.32, 4.94, 13.65], [-3.32, 7.71, 13.69], [-1.66, 7.31, 14.62], [-1.66, 5.43, 14.74], [-1.66, 7.9, 16.39], [-4.98, 4.84, 16.51], [-3.32, 5.24, 17.44], [-3.32, 7.4, 17.49], [-3.32, 4.94, 19.56], [-3.32, 7.71, 19.61], [-1.66, 7.31, 20.54], [-1.66, 5.43, 20.66], [-1.66, 7.9, 22.31], [-4.98, 4.84, 22.43], [-3.32, 5.24, 23.35], [-3.32, 7.4, 23.4], [-3.32, 4.95, 25.46], [-3.32, 7.71, 25.52], [-1.67, 7.34, 26.46], [-1.64, 5.47, 26.52], [-1.72, 7.85, 28.3], [-5.03, 4.79, 28.34], [-3.3, 5.18, 29.18], [-3.4, 7.29, 29.42], [-3.33, 9.84, 7.83], [-0.01, 2.86, 7.85], [-4.99, 7.37, 8.69], [-4.99, 5.45, 8.84], [1.66, 2.97, 10.5], [1.66, 4.84, 10.62], [-0.0, 0.31, 11.53], [-0.0, 2.47, 11.58], [-0.0, 0.0, 13.65], [-0.0, 2.77, 13.69], [-4.98, 7.31, 14.62], [-4.98, 5.43, 14.74], [1.66, 2.96, 16.39], [1.66, 4.84, 16.51], [-0.0, 0.31, 17.44], [-0.0, 2.47, 17.49], [-0.0, 0.0, 19.56], [-0.0, 2.77, 19.61], [-4.98, 7.31, 20.54], [-4.98, 5.43, 20.66], [1.66, 2.96, 22.31], [1.66, 4.84, 22.43], [-0.0, 0.31, 23.35], [-0.0, 2.47, 23.4], [3.32, 4.93, 25.45], [0.01, 2.77, 25.52], [-4.97, 7.29, 26.4], [-5.0, 5.4, 26.59], [1.7, 2.94, 28.16], [1.63, 4.82, 28.31], [-0.06, 0.25, 29.3], [0.02, 2.43, 29.16], [-0.01, 4.9, 7.83], [-3.33, 2.86, 7.85], [-1.67, 2.43, 8.69], [1.65, 5.45, 8.84], [-1.67, 2.97, 10.5], [-1.67, 4.84, 10.62], [-0.0, 5.24, 11.53], [-3.33, 2.47, 11.58], [-0.0, 4.94, 13.65], [-3.32, 2.77, 13.69], [-1.66, 2.38, 14.62], [1.66, 5.43, 14.74], [-1.66, 2.96, 16.39], [-1.66, 4.84, 16.51], [-0.0, 5.24, 17.44], [-3.32, 2.47, 17.49], [-0.0, 4.94, 19.56], [-3.32, 2.77, 19.61], [-1.66, 2.38, 20.54], [1.66, 5.43, 20.66], [-1.66, 2.96, 22.31], [-1.66, 4.84, 22.43], [-0.0, 5.24, 23.35], [-3.32, 2.47, 23.4], [0.01, 4.94, 25.45], [-3.33, 2.8, 25.53], [-1.66, 2.4, 26.41], [1.66, 5.45, 26.57], [-1.62, 3.06, 28.15], [-1.61, 4.95, 28.29], [0.03, 5.39, 29.25], [-3.24, 2.79, 29.31], [-3.24, 7.69, 52.55], [0.89, 2.75, 52.46], [-4.97, 5.23, 52.65], [0.09, 1.51, 50.5], [-2.43, 8.91, 50.46], [1.7, 4.02, 50.46], [-3.22, 7.69, 48.36], [0.9, 2.76, 48.38], [-4.95, 5.23, 48.37], [0.1, 1.52, 46.27], [-2.42, 8.92, 46.27], [1.7, 3.99, 46.27], [-3.22, 7.68, 44.16], [0.9, 2.76, 44.16], [-4.95, 5.23, 44.16], [0.1, 1.52, 42.05], [-2.42, 8.92, 42.05], [1.7, 3.99, 42.05], [-3.22, 7.68, 39.94], [0.9, 2.76, 39.94], [-4.95, 5.23, 39.94], [0.1, 1.52, 37.82], [-2.42, 8.92, 37.82], [1.7, 3.99, 37.82], [-3.2, 7.68, 35.7], [0.9, 2.78, 35.77], [-4.93, 5.24, 35.75], [0.08, 1.6, 33.73], [-2.4, 8.96, 33.69], [1.74, 4.02, 33.71], [2.79, 5.06, 31.18], [1.05, 2.94, 31.59], [-4.79, 5.57, 31.95], [0.09, 5.22, 52.55], [-2.44, 5.22, 52.46], [-1.65, 2.76, 52.65], [-3.23, 3.97, 50.5], [0.89, 6.45, 50.46], [-1.62, 6.48, 50.46], [0.1, 5.22, 48.36], [-2.42, 5.23, 48.38], [-1.63, 2.76, 48.37], [-3.22, 3.98, 46.27], [0.9, 6.46, 46.27], [-1.63, 6.46, 46.27], [0.1, 5.22, 44.16], [-2.42, 5.22, 44.16], [-1.63, 2.76, 44.16], [-3.22, 3.98, 42.05], [0.9, 6.46, 42.05], [-1.63, 6.46, 42.05], [0.1, 5.22, 39.94], [-2.42, 5.22, 39.94], [-1.63, 2.76, 39.94], [-3.22, 3.98, 37.82], [0.9, 6.46, 37.82], [-1.63, 6.46, 37.82], [0.07, 5.23, 35.71], [-2.42, 5.22, 35.67], [-1.65, 2.76, 35.73], [-3.21, 3.91, 33.58], [0.86, 6.4, 33.62], [-1.69, 6.42, 33.46], [-0.01, 5.19, 31.16], [-2.54, 4.97, 31.34], [-1.53, 2.61, 31.6]], "relaxed_positions_A": [[-3.33, 4.9, 7.83], [-3.33, 7.8, 7.85], [-1.67, 7.37, 8.69], [-1.67, 5.45, 8.84], [-1.67, 7.9, 10.5], [-4.99, 4.84, 10.62], [-3.33, 5.24, 11.53], [-3.33, 7.41, 11.58], [-3.32, 4.94, 13.65], [-3.32, 7.71, 13.69], [-1.66, 7.31, 14.62], [-1.66, 5.43, 14.74], [-1.66, 7.9, 16.39], [-4.98, 4.84, 16.51], [-3.32, 5.24, 17.44], [-3.32, 7.4, 17.49], [-3.32, 4.94, 19.56], [-3.32, 7.71, 19.61], [-1.66, 7.31, 20.54], [-1.66, 5.43, 20.66], [-1.66, 7.9, 22.31], [-4.98, 4.84, 22.43], [-3.32, 5.24, 23.35], [-3.32, 7.4, 23.4], [-3.33, 4.95, 25.48], [-3.33, 7.7, 25.51], [-1.68, 7.34, 26.48], [-1.65, 5.47, 26.53], [-1.73, 7.85, 28.3], [-5.04, 4.79, 28.36], [-3.32, 5.19, 29.17], [-3.42, 7.31, 29.44], [-3.33, 9.84, 7.83], [-0.01, 2.86, 7.85], [-4.99, 7.37, 8.69], [-4.99, 5.45, 8.84], [1.66, 2.97, 10.5], [1.66, 4.84, 10.62], [-0.0, 0.31, 11.53], [-0.0, 2.47, 11.58], [0.0, 0.0, 13.65], [0.0, 2.77, 13.69], [-4.98, 7.31, 14.62], [-4.98, 5.43, 14.74], [1.66, 2.96, 16.39], [1.66, 4.84, 16.51], [0.0, 0.31, 17.44], [0.0, 2.47, 17.49], [0.0, 0.0, 19.56], [0.0, 2.77, 19.61], [-4.98, 7.31, 20.54], [-4.98, 5.43, 20.66], [1.66, 2.96, 22.31], [1.66, 4.84, 22.43], [0.0, 0.31, 23.35], [0.0, 2.47, 23.4], [3.3, 4.93, 25.47], [-0.0, 2.77, 25.5], [-4.98, 7.28, 26.42], [-5.01, 5.39, 26.58], [1.68, 2.93, 28.17], [1.62, 4.81, 28.34], [-0.06, 0.25, 29.31], [-0.0, 2.43, 29.21], [-0.01, 4.9, 7.83], [-3.33, 2.86, 7.85], [-1.67, 2.43, 8.69], [1.65, 5.45, 8.84], [-1.67, 2.97, 10.5], [-1.67, 4.84, 10.62], [-0.0, 5.24, 11.53], [-3.33, 2.47, 11.58], [0.0, 4.94, 13.65], [-3.32, 2.77, 13.69], [-1.66, 2.38, 14.62], [1.66, 5.43, 14.74], [-1.66, 2.96, 16.39], [-1.66, 4.84, 16.51], [0.0, 5.24, 17.44], [-3.32, 2.47, 17.49], [0.0, 4.94, 19.56], [-3.32, 2.77, 19.61], [-1.66, 2.38, 20.54], [1.66, 5.43, 20.66], [-1.66, 2.96, 22.31], [-1.66, 4.84, 22.43], [0.0, 5.24, 23.35], [-3.32, 2.47, 23.4], [-0.0, 4.94, 25.47], [-3.34, 2.8, 25.52], [-1.67, 2.39, 26.42], [1.65, 5.44, 26.58], [-1.64, 3.05, 28.15], [-1.62, 4.95, 28.31], [0.01, 5.41, 29.24], [-3.25, 2.77, 29.32], [-3.22, 7.68, 52.56], [0.9, 2.73, 52.47], [-4.95, 5.21, 52.66], [0.11, 1.49, 50.51], [-2.41, 8.9, 50.47], [1.72, 4.0, 50.47], [-3.2, 7.67, 48.37], [0.92, 2.75, 48.39], [-4.93, 5.22, 48.38], [0.12, 1.5, 46.28], [-2.4, 8.91, 46.28], [1.71, 3.98, 46.28], [-3.21, 7.67, 44.17], [0.92, 2.74, 44.17], [-4.93, 5.21, 44.17], [0.12, 1.5, 42.06], [-2.4, 8.91, 42.06], [1.71, 3.98, 42.06], [-3.21, 7.67, 39.95], [0.92, 2.74, 39.95], [-4.93, 5.21, 39.95], [0.12, 1.5, 37.83], [-2.4, 8.91, 37.83], [1.71, 3.98, 37.83], [-3.18, 7.66, 35.69], [0.92, 2.75, 35.78], [-4.91, 5.21, 35.75], [0.1, 1.56, 33.74], [-2.37, 8.95, 33.63], [1.75, 4.01, 33.72], [2.75, 5.08, 31.2], [1.06, 2.9, 31.62], [-4.71, 5.63, 31.97], [0.1, 5.21, 52.56], [-2.42, 5.2, 52.47], [-1.63, 2.74, 52.66], [-3.21, 3.96, 50.51], [0.91, 6.43, 50.47], [-1.6, 6.47, 50.47], [0.12, 5.2, 48.37], [-2.4, 5.21, 48.39], [-1.61, 2.75, 48.38], [-3.21, 3.97, 46.28], [0.92, 6.44, 46.28], [-1.61, 6.44, 46.28], [0.12, 5.2, 44.17], [-2.4, 5.21, 44.17], [-1.61, 2.74, 44.17], [-3.21, 3.97, 42.06], [0.92, 6.44, 42.06], [-1.61, 6.44, 42.06], [0.12, 5.2, 39.95], [-2.4, 5.21, 39.95], [-1.61, 2.74, 39.95], [-3.21, 3.97, 37.83], [0.92, 6.44, 37.83], [-1.61, 6.44, 37.83], [0.1, 5.2, 35.72], [-2.4, 5.21, 35.69], [-1.63, 2.75, 35.74], [-3.17, 3.92, 33.58], [0.89, 6.41, 33.64], [-1.67, 6.44, 33.44], [0.07, 5.21, 31.18], [-2.49, 4.98, 31.34], [-1.54, 2.64, 31.61]], "largest_force_eV_per_A": 0.054}, "notes_on_the_results": {"warnings": ["Alone, the slab of TiPtGe has states deep in its gap, as a face that isn't fully reconstructed does. Its bare levels, the dipole and the work may therefore be far from a real surface's, and so may the line-up where the crystals hardly bond.", "The joined cell has rearranged, moving an atom of Ti in TiPtGe by 2.5 Å, and another search could end elsewhere."]}, "run_times": ["structure search with the learned potential PET-MAD and D3 (162 atoms): 270 s on 16 vCPUs (Intel Xeon).", "r²SCAN+rVV10 potentials and edges of a bulk crystal in our DFT code, 2 runs (3 to 8 atoms): 4 to 5 s each on 16 vCPUs (AMD EPYC).", "HSE06 band edges of a bulk crystal in our DFT code, 2 runs (3 to 8 atoms): 5 to 8 s each on 16 vCPUs (AMD EPYC).", "r²SCAN+rVV10 relaxation of a slab in our DFT code, 3 runs (66 to 162 atoms): 84 to 1,403 s each on 16 vCPUs (AMD EPYC, Intel Xeon).", "r²SCAN+rVV10 single point of a slab in our DFT code, 3 runs (66 to 162 atoms): 44 to 692 s each on 16 vCPUs (AMD EPYC, Intel Xeon)."]}